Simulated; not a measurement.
{"formula": "Ba3Pd8Pt", "space_group": "R-3m", "property": "orbital make-up of the electronic states", "method": {"name": "r²SCAN, with Löwdin's projections of the states", "program": "our DFT code", "known_error": "In our tests on 61 crystals, our DFT code and VASP agreed within 0.05 eV on a centre and 1 point on a share nine times in ten, but another choice of orbitals often changes a share by 10 to 60% of itself, and typically moves a centre by 0.1 eV, or by 0.3 for an early metal's d and 0.7 for a metal's p."}, "notes": ["Our DFT code projects the states on free atoms' orbitals, made orthogonal by Löwdin's method, and our own script averages over energy, so counts and shares are approximate.", "A shell's centre is the mean energy of the middle 80% of its filled states, over all its element's atoms, and its marks are the means around their 10% and 90% points. Its count includes its share of the bonds, so a formally empty shell has one too.", "Energies are from the Fermi level, and states are counted down to −12 eV, or −17 for Ba 5p. A shell may have gaps between its marks, so its centre is a mean and needn't be a level. Weight in a distant band can pull a mark far out, and the centre too.", "Densities of states are of both spins, and are converged to about 5%, except beside narrow peaks and in dips. Those at the Fermi level are averaged over about 0.1 eV, so beside a steep edge they take in its tail.", "The rest of the states lies in shells that aren't named, such as most elements' outer s, or in no orbital, as between the atoms. Most metals' empty p shells aren't projected on, so their neighbours' counts and shares take in part of that weight.", "The empty d shell of Ba is projected on for the shares, and not for the counts.", "The d shell of Ba is wide enough to take in part of the neighbours' states, so its weight at the Fermi level can be too high.", "These states are calculated without spin–orbit coupling, which would split Ba 5p and Pt 5d."], "values": {"filled_shells": {"Ba 5p": {"electrons_per_atom": 5.9, "centre_eV": -13.13, "lower_mark_eV": -13.8, "upper_mark_eV": -11.8}, "Pd 4d": {"electrons_per_atom": 9.4, "centre_eV": -2.3, "lower_mark_eV": -3.9, "upper_mark_eV": -0.8}, "Pt 5d": {"electrons_per_atom": 9.2, "centre_eV": -2.63, "lower_mark_eV": -4.1, "upper_mark_eV": -1.0}}, "states_at_the_fermi_level_per_eV_per_atom": 0.82, "mean_states_per_eV_per_atom_in_ranges_from_the_fermi_level": {"−1.5 to 0 eV": 1.44, "−0.3 to 0 eV": 0.73, "0 to 0.3 eV": 0.45, "0 to 1.5 eV": 0.31}, "shares_at_the_fermi_level_percent": {"Pd 4d": 78, "Pt 5d": 11, "Ba 5d": 4, "the rest": 7}, "states_at_the_fermi_level_per_eV_per_atom_of_its_element": {"Ba 5d": 0.14, "Pd 4d": 0.96, "Pt 5d": 1.03}}, "structure": {"cell": {"a": 5.597, "c": 27.009}, "sites": [["Ba", "3a", 0, 0, 0], ["Ba", "6c", 0, 0, 0.1396], ["Pd", "6c", 0, 0, 0.3318], ["Pd", "18h", 0.1666, 0.8334, 0.4158], ["Pt", "3b", 0, 0, 0.5]], "relaxed_in": "r²SCAN", "starting_structure": "a guess, made by putting other elements into another crystal's structure, and relaxing or resizing it with learned potentials"}, "ground_state": {"method": "r²SCAN", "program": "our DFT code", "energy_above_hull_meV_per_atom": 0, "magnetic_order": "none"}, "notes_on_the_results": {"notes": ["Within 1.5 eV of the Fermi level the density of states, per eV and atom and averaged over about 0.1 eV, is highest (2.73) at the lower end of that range. Within 1.5 eV of the Fermi level it is lowest (0.13) at +0.30 eV."]}, "run_times": {"this_property": ["Our DFT code, r²SCAN single point with density of states, 2 runs (12 atoms, 8×8×8 k-mesh, 14×14×14 k-mesh for the density of states): 28 to 56 s each on 16 vCPUs (AMD EPYC).", "Of these, the runs added for the analysis of the shells (methods run: r²SCAN) used 15 vCPU-minutes.", "Of these, the runs added for the analysis of the Fermi level (methods run: r²SCAN) used 7.5 vCPU-minutes.", "A calculation may also rest on runs that weren't added for it."]}}